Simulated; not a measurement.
{"material": "I4/mmm WSi₂(001) on I-42d SiO₂(110)", "family": "metals on semiconductors and insulators", "design": {"substrate": "SiO2 I-42d", "film": "WSi2", "fit": 1}, "method": "One abrupt interface between two stoichiometric slabs in vacuum, at 0 K, with the film strained to the substrate. Indices are on the axes of each space group's standard setting. Each crystal was relaxed beforehand in r²SCAN+rVV10 in VASP. The learned potential PET-MAD ranked its faces and endings, and with D3 chose the arrangement, and but for magnetic metals and some other magnets set the film's thinning and inner displacements and each slab's far face, which DFT holds as they are. r²SCAN+rVV10 in our DFT code (PAW, 480 eV, dipole correction) relaxed up to 6 Å on each side of the interface, and the same atoms of each slab alone, for up to three pairs of endings. The values are those of the pair with the highest work of separation less the cost of its two cuts, which is the potential's less what the bare slabs gain in DFT. That pair's bare substrate is then looked up in a table, made once beforehand, of the slabs that this library's calculations relaxed for the same cut of that face. The lowest in the same cell and on the same k-mesh is taken, unless one on another mesh, or in a smaller cell that tiles this one, is clearly lower. Any with more paired anions is passed over. The table's slab is run as it stands, in this cell and on this k-mesh, and here it's 0.97 J/m² lower than the search's own. So the work of separation, the substrate's bare levels and the dipole are that slab's. The bare film is the search's own, and may not be its lowest. The field that carries the joined cell's band edges to the interface is still fitted with the search's own slab. Band edges are those of the unstrained bulk crystals in HSE06, plus any spin–orbit shift, lined up by the atoms' potentials in each slab's middle, and followed to the interface along any field there.", "check_against_measurements": {"summary": "The barriers were compared with published measurements on 249 pairs, whatever face was measured and with a pair's two barriers related by its measured gap, and were 0.45 eV off for electrons and 0.53 for holes (root mean square), with the largest misses on wide gaps. Their differences between two substrates under one metal beat predicting none, though for electrons only narrowly without the gaps of over 5 eV, but those between two metals on one substrate didn't: they were 0.44 eV off against 0.38, though 70% of those measured at 0.2 eV or more had the right sign. The works were compared with those of 62 pairs, mostly from liquid drops on ceramics or glass and then raised by 28% (the median by which the solid metals' calculated surface energies exceed their liquids' measured surface tensions), and were 0.76 J/m² too high on average, most of all on nitrides, SiC and diamond, and their differences were worse than predicting none (1.04 against 0.54 J/m²). The dipole is unchecked. Where two metals' barriers were calculated to differ by 0.65 eV or more, the measured difference was typically a third of that, so a ranking of metals is the calculation's, and may not hold in real contacts. The 25 electron barriers that were calculated at 0.6 eV or less, with 1.5 eV or more for holes, were 0.5 eV too low on average. About a fifth of the library was added after this comparison: most of its magnets, ordered alloys and semimetals, every crystal of over 24 atoms, and those with Pr, Nd or a noble gas. Eleven electron barriers with those metals, seven of them Cr's, were then 0.77 eV off, or 0.43 without Cr on BN, which was 2.2 eV too low. Three more were stopped unfinished.", "properties": {"electron barrier": {"bar": "missed, with an error in a change of substrate of 0.63 eV, against a bar of 0.40 and 1.31 for predicting no change", "least_change_taken_as_resolved": "0.65 eV"}, "hole barrier": {"bar": "missed, with an error in a change of substrate of 0.80 eV, against a bar of 0.40 and 1.71 for predicting no change", "least_change_taken_as_resolved": "0.8 eV"}}, "failed": {"a barrier's change between two metals on one substrate": "an error of 0.44 eV, against a bar of 0.40 and 0.38 for predicting no change", "work of separation": "an error in a change of 1.04 J/m², against a bar of 0.45 and 0.54 for predicting no change"}}, "known_limit": "Against measurements of liquid metals on crystals with a gap, this method's works of separation did worse than predicting no change. They are those of ideal, clean faces, and can be many times the measured ones, above all on diamond, SiC and nitrides. Our DFT code often warns that a k-mesh, which is shifted off Γ, lacks the crystal's symmetry. For 107 bulk crystals with that warning, the HSE06 gaps were within 0.1 eV of VASP's. Its effect on the slabs is untested.", "warnings": ["Nothing tests how far the two crystals would react in time, or whether this interface could be grown. Other faces, endings or oxygen contents can give very different values."], "caution": "Some of these results are doubtful; see the notes after them.", "substrate": {"formula": "SiO2", "space_group": "I-42d", "lattice_lengths_A": [4.886, 4.886, 7.298], "face": "(110)", "cells_in_the_ending": 1, "outer_planes_before_relaxing": "O, Si at 0.5 Å, O at 1.0 Å, O at 1.7 Å", "on_the_relaxed_bare_face": "each element's outermost atom lies at a depth of 0.0 Å for O and 1.2 Å for Si", "hse06_gap_eV": 7.83, "r2scan_rvv10_gap_without_spin_orbit_coupling_eV": 6.53, "spin_orbit_coupling_included": false, "bare_ionisation_energy_eV": 9.66, "bare_electron_affinity_eV": 1.83}, "film": {"formula": "WSi2", "space_group": "I4/mmm", "lattice_lengths_A": [3.204, 3.204, 7.795], "face": "(001)", "cells_in_the_ending": 1, "outer_planes_before_relaxing": "Si, W at 1.3 Å, Si at 2.6 Å", "on_the_relaxed_bare_face": "each element's outermost atom lies at a depth of 0.0 Å for Si and 1.3 Å for W", "note": "The lattice lengths are the unstrained crystal's, and the bare levels the strained film's.", "bare_work_function_eV": 4.63}, "fit": "5 cells of WSi₂(001) on 2 of SiO₂(110), with [2-10] along [1-10], in 50.4 Å² and 111 atoms; the film is strained by +1.9% and −3.5% in the plane and +0.5% along its normal", "values": {"electron_barrier_eV": 3.29, "hole_barrier_eV": 4.53, "work_of_separation_J_per_m2": 0.93, "shortest_distance_across_A": 1.65, "interface_dipole_eV": -0.5}, "standard_errors": {}, "definitions": {"electron_barrier_eV": "The substrate's conduction edge less the Fermi level.", "hole_barrier_eV": "The Fermi level less the substrate's valence edge.", "work_of_separation_J_per_m2": "The energy to part the interface into two relaxed slabs, with the film still strained.", "shortest_distance_across_A": "The shortest distance between an atom of the substrate and one of the film.", "interface_dipole_eV": "How far joining raises the film's levels against the substrate's, from where a common vacuum level puts them."}, "search": ["the learned potential PET-MAD, with D3's dispersion, relaxed 32 placings, and has a work of separation of 1.81 J/m² for this one, against its own bare slabs", "SiO₂ ends, before relaxing and in one cell of its face, in O, Si at 0.5 Å, O at 1.0 Å, O at 1.7 Å", "WSi₂ ends, before relaxing and in one cell of its face, in Si, W at 1.3 Å, Si at 2.6 Å"], "other_endings": [], "bonding": "shortest distance across 1.65 Å (Si–O, the film's atom first); contacts within 1.17 times their covalent radii and 0.7 Å of both atoms' shortest: Si–O 4.0 per nm² at 1.65–1.69 Å, Si–Si 4.0 per nm² at 2.30–2.47 Å", "structure": {"cell_A": [[4.75, 5.017, 0.0], [-5.3, 5.017, 0.0], [0.0, 0.0, 44.8]], "symbols": "O Si O O Si O O Si O O Si O O Si O O Si O O Si O O Si O O Si O O Si O O Si O O Si O O Si O O Si O O Si O O Si O O Si O O Si O O Si O O Si O O Si O O Si O Si W Si Si W Si Si W Si Si W Si Si W Si Si W Si Si W Si Si W Si Si W Si Si W Si Si W Si Si W Si Si W Si Si W Si Si W Si", "substrate_atoms": 66, "positions_from_the_learned_potential_A": [[0.73, 2.08, 7.23], [1.91, 2.48, 8.08], [2.5, 3.94, 8.36], [-2.57, 6.5, 9.05], [-2.77, 4.99, 9.57], [0.75, 4.74, 10.1], [3.26, 4.74, 10.8], [-5.29, 5.02, 11.33], [0.19, 1.53, 11.81], [0.05, 4.03, 12.57], [-0.14, 2.51, 13.06], [-1.92, 7.26, 13.55], [0.86, 2.24, 14.29], [2.38, 2.51, 14.78], [2.56, 4.03, 15.27], [-2.6, 6.54, 16.02], [-2.79, 5.02, 16.51], [0.73, 4.75, 17.0], [3.24, 4.75, 17.75], [-5.3, 5.02, 18.24], [0.19, 1.53, 18.73], [0.05, 4.03, 19.47], [-0.14, 2.51, 19.97], [-1.89, 7.11, 20.48], [0.83, 2.1, 21.18], [-2.96, 7.44, 21.63], [2.44, 4.02, 21.87], [-2.72, 6.59, 22.99], [-2.46, 5.14, 23.65], [1.49, 4.61, 24.23], [4.11, 4.49, 23.75], [-0.45, 9.77, 25.16], [-0.31, 1.26, 25.6], [0.45, 7.1, 7.23], [1.63, 7.49, 8.08], [-2.53, 3.94, 8.36], [2.46, 6.5, 9.05], [2.25, 4.99, 9.57], [-4.27, 4.74, 10.1], [-1.76, 4.74, 10.8], [-0.26, 5.02, 11.33], [-0.09, 6.55, 11.81], [-0.22, 9.05, 12.57], [-0.41, 7.53, 13.06], [-1.65, 2.24, 13.55], [0.59, 7.26, 14.29], [-2.65, 2.51, 14.78], [-2.46, 4.03, 15.27], [2.43, 6.54, 16.02], [2.24, 5.02, 16.51], [-4.3, 4.75, 17.0], [-1.79, 4.75, 17.75], [-0.27, 5.02, 18.24], [-0.09, 6.54, 18.73], [-0.22, 9.05, 19.47], [-0.41, 7.53, 19.97], [-1.67, 2.4, 20.46], [0.6, 7.36, 21.24], [-2.63, 2.58, 21.74], [-2.44, 4.02, 22.48], [2.57, 6.49, 22.82], [2.67, 4.93, 23.16], [-3.59, 4.78, 24.79], [-1.04, 5.3, 24.43], [0.41, 5.37, 25.15], [0.94, 6.91, 25.53], [-0.34, 1.44, 37.57], [-1.46, 3.44, 36.27], [-0.34, 1.43, 35.02], [-1.46, 3.44, 33.71], [-0.35, 1.44, 32.41], [-1.46, 3.43, 31.1], [-0.33, 1.44, 29.8], [-1.49, 3.45, 28.51], [-0.39, 1.53, 27.23], [-2.57, 5.45, 37.57], [1.61, 2.44, 36.27], [-2.57, 5.45, 35.02], [1.61, 2.44, 33.71], [-2.58, 5.45, 32.41], [1.61, 2.45, 31.1], [-2.58, 5.45, 29.81], [1.63, 2.45, 28.5], [-2.57, 5.45, 27.31], [-1.73, 8.46, 37.57], [2.45, 5.45, 36.27], [-1.73, 8.46, 35.02], [2.45, 5.45, 33.71], [-1.74, 8.46, 32.41], [2.45, 5.44, 31.1], [-1.72, 8.46, 29.77], [2.45, 5.43, 28.56], [-1.64, 8.58, 27.07], [1.34, 7.46, 37.57], [-4.53, 4.45, 36.27], [1.34, 7.46, 35.02], [-4.53, 4.44, 33.71], [1.33, 7.46, 32.41], [-4.53, 4.44, 31.1], [1.33, 7.45, 29.8], [-4.51, 4.43, 28.54], [1.29, 7.3, 27.14], [0.5, 4.45, 37.57], [-0.62, 6.45, 36.27], [0.5, 4.44, 35.02], [-0.62, 6.45, 33.71], [0.49, 4.45, 32.41], [-0.62, 6.46, 31.11], [0.49, 4.44, 29.79], [-0.64, 6.46, 28.57], [0.48, 4.39, 27.22]], "relaxed_positions_A": [[0.73, 2.08, 7.23], [1.91, 2.48, 8.08], [2.5, 3.94, 8.36], [-2.57, 6.5, 9.05], [-2.77, 4.99, 9.57], [0.75, 4.74, 10.1], [3.26, 4.74, 10.8], [-5.29, 5.02, 11.33], [0.19, 1.53, 11.81], [0.05, 4.03, 12.57], [-0.14, 2.51, 13.06], [-1.92, 7.26, 13.55], [0.86, 2.24, 14.29], [2.38, 2.51, 14.78], [2.56, 4.03, 15.27], [-2.6, 6.54, 16.02], [-2.79, 5.02, 16.51], [0.73, 4.75, 17.0], [3.24, 4.75, 17.75], [-5.3, 5.02, 18.24], [0.19, 1.53, 18.73], [0.05, 4.03, 19.47], [-0.14, 2.51, 19.97], [-1.9, 7.13, 20.46], [0.83, 2.11, 21.18], [-2.96, 7.46, 21.64], [2.41, 4.03, 21.87], [-2.69, 6.6, 22.97], [-2.42, 5.13, 23.62], [1.53, 4.58, 24.27], [4.13, 4.56, 23.69], [-0.41, 9.74, 25.12], [-0.22, 1.23, 25.66], [0.45, 7.1, 7.23], [1.63, 7.49, 8.08], [-2.53, 3.94, 8.36], [2.46, 6.5, 9.05], [2.25, 4.99, 9.57], [-4.27, 4.74, 10.1], [-1.76, 4.74, 10.8], [-0.26, 5.02, 11.33], [-0.09, 6.55, 11.81], [-0.22, 9.05, 12.57], [-0.41, 7.53, 13.06], [-1.65, 2.24, 13.55], [0.59, 7.26, 14.29], [-2.65, 2.51, 14.78], [-2.46, 4.03, 15.27], [2.43, 6.54, 16.02], [2.24, 5.02, 16.51], [-4.3, 4.75, 17.0], [-1.79, 4.75, 17.75], [-0.27, 5.02, 18.24], [-0.09, 6.54, 18.73], [-0.22, 9.05, 19.47], [-0.41, 7.53, 19.97], [-1.67, 2.38, 20.44], [0.6, 7.36, 21.23], [-2.63, 2.59, 21.73], [-2.4, 4.04, 22.42], [2.52, 6.51, 22.83], [2.65, 4.95, 23.17], [-3.56, 4.74, 24.71], [-1.0, 5.26, 24.4], [0.42, 5.33, 25.18], [0.95, 6.87, 25.53], [-0.3, 1.41, 37.61], [-1.42, 3.41, 36.31], [-0.3, 1.4, 35.06], [-1.42, 3.41, 33.75], [-0.3, 1.41, 32.45], [-1.41, 3.4, 31.15], [-0.26, 1.4, 29.84], [-1.44, 3.34, 28.58], [-0.23, 1.43, 27.3], [-2.53, 5.42, 37.61], [1.65, 2.41, 36.31], [-2.53, 5.42, 35.06], [1.65, 2.41, 33.75], [-2.53, 5.42, 32.45], [1.65, 2.42, 31.14], [-2.54, 5.42, 29.85], [1.67, 2.49, 28.59], [-2.5, 5.4, 27.37], [-1.69, 8.43, 37.61], [2.49, 5.42, 36.31], [-1.69, 8.43, 35.06], [2.49, 5.42, 33.75], [-1.69, 8.43, 32.45], [2.49, 5.42, 31.15], [-1.66, 8.45, 29.8], [2.5, 5.41, 28.53], [-1.47, 8.55, 27.0], [1.38, 7.43, 37.61], [-4.49, 4.42, 36.31], [1.38, 7.43, 35.06], [-4.49, 4.42, 33.75], [1.38, 7.43, 32.45], [-4.49, 4.41, 31.16], [1.34, 7.41, 29.83], [-4.41, 4.39, 28.53], [1.25, 7.28, 27.15], [0.54, 4.42, 37.61], [-0.58, 6.42, 36.31], [0.54, 4.42, 35.06], [-0.58, 6.42, 33.75], [0.54, 4.42, 32.45], [-0.58, 6.43, 31.16], [0.51, 4.42, 29.82], [-0.64, 6.45, 28.56], [0.44, 4.39, 27.28]], "largest_force_eV_per_A": 0.047}, "notes_on_the_results": {"warnings": ["The joined cell has rearranged, moving an atom of O in SiO₂ by 1.3 Å, and another search could end elsewhere.", "Alone, the slab of SiO₂ has rearranged, moving an atom of O by 2.7 Å. Its bare levels are that slab's, and the work is measured against it.", "The method joins the film to the table's slab again only where under 0.5 J/m² of work is left, so this joined cell is the search's own, and may not be the lowest. A lower one would have a higher work, and could have another line-up and dipole.", "The comparison with measurements had each search's own bare slabs and joined cell, so it doesn't test a work that is found this way."]}, "run_times": ["structure search with the learned potential PET-MAD and D3 (111 atoms): 423 s on 16 vCPUs (AMD EPYC).", "r²SCAN+rVV10 potentials and edges of a bulk crystal in our DFT code (6 atoms): 6 s on 16 vCPUs (AMD EPYC).", "HSE06 band edges of a bulk crystal in our DFT code (6 atoms): 8 s on 16 vCPUs (AMD EPYC).", "r²SCAN+rVV10 relaxation of a slab in our DFT code, 3 runs (45 to 111 atoms): 31 to 414 s each on 16 vCPUs (Intel Xeon).", "r²SCAN+rVV10 single point of a slab in our DFT code, 3 runs (45 to 111 atoms): 33 to 287 s each on 16 vCPUs (Intel Xeon).", "r²SCAN+rVV10 single point of the table's slab in our DFT code (66 atoms): 69 s on 16 vCPUs (AMD EPYC).", "HSE06 band edges of SiO₂, at listed points and over the zone, in our DFT code (6 atoms): 9 s on 16 vCPUs (AMD EPYC)."]}